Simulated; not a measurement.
{"property": "binding of a point defect to a dislocation", "host": "Rh", "host_structure": "fcc", "dislocation": "1/2⟨110⟩ 60° dislocation", "burgers_vector": "1/2⟨110⟩, 2.67 Å long", "line": "⟨110⟩", "glide_plane": "{111}", "defect": "Ni in place of Rh", "series": ["Substitutes for Rh, and its vacancy, at the 1/2⟨110⟩ 60° dislocation in Rh, by defect", "Ni in place of Rh at the dislocations of Rh, by dislocation", "Substitutional Ni at the 1/2⟨110⟩ 60° dislocation in fcc elements, by host"], "definition": "The defect's energy in the perfect crystal less that at its best place found at the core, each over the same cell without it, so that a positive value means attraction. The defect is defined by the atoms added and removed, and may take any shape.", "cell": "A periodic cell of 630 atoms, 8.0 Å long along the line, has two straight dislocations of opposite sign. Each lies 24 Å from the nearest other, and the cell was strained to cancel its mean normal stresses across the line, which leaves shear stresses of up to 1.8 GPa. Like dislocations repeat every 41 Å on a glide plane, which makes a split or spread core narrower than a lone one. One dislocation takes the defect.", "method": "Plane-wave PAW DFT in our DFT code, at 0 K, with no vibrations or spin–orbit coupling. Every run has a cutoff of 330 eV (the middle of its fade, and below the program's default for many elements), with our DFT code's larger frozen core for Rh, and Gaussian smearing of 0.25 eV. PBEsol relaxed the structures, at its own lattice. The values in r²SCAN and RPBE are single points on those, scaled to each one's own volume. Each supercell's energy follows our DFT code's search for lower electronic states, magnetic ones included. The reference is a perfect supercell of 243 atoms with the same length along the line. Forces are under 0.02 eV/Å, with the atoms over 11 Å across the line from the defect held, on a 1×1×2 k-mesh that is shifted by a quarter step. Half-shifted meshes of 2×3×8 and 3×3×8 in the two cells, run from the same moments with no new search, change PBEsol's binding by +0.01 eV, which is added to each method's value. They also decide between places within 0.08 eV.", "search": "At the core the learned potential PET-OMat made 42 relaxations, from unlike sites and from random leaps. DFT relaxed 6 structures: the lowest of those and some sites picked for their strain or bonding. The perfect crystal was searched likewise, with 1 in DFT.", "known_errors": "This kind of calculation narrowly missed its check against measurements. r²SCAN gave 9 of 13 bindings within a factor of 1.5 (median error 18%), while H in Al, N in Fe, O in Ta and Ag in Al were 36 to 70% too weak. Differences between like cases had 13 of 16 signs right, but a median error of 53%, where 50% was allowed. That covers only the hosts Al, Fe, Ni, Cu, Ag, Ta and W. In a test with embedded-atom potentials, this cell bound a vacancy 15% more strongly in Al and 26% more strongly in Cu than a cell over twice as wide. In 5 DFT repeats, a line at least half as long again changed the binding by 0.015 eV (3%) on average. In 11 random cases, a search twice as wide and from another seed changed none by over 0.03 eV (3%). On nine bindings in Al, Cu, Mo and W, eight of them in smaller cells, r²SCAN in VASP differed by 0.012 eV (2%) on average, and by at most 0.035 eV (9%). On 27 in Al, Nb and Ta it differed by 0.029 eV (4%) on average, and most for Fe, whose moments differed too: by 0.12 eV (14%) in Ta, and by 0.23 eV in Nb, where our DFT code found no binding. In 58 tests of r²SCAN, PBEsol and RPBE on small cells, these settings gave forces within 0.5% of those at 600 eV with the default cores.", "doubts": ["Some of these results are doubtful; see the notes after them."], "binding_energy_eV": {"PBEsol": 0.41, "r²SCAN": 0.37, "RPBE": 0.34}, "agreement": "All find attraction. They span 0.07 eV, or 19% of their mean size.", "by_place": {"about": "PBEsol's binding at each unlike place that it relaxed, on the relaxations' mesh, plus the finer meshes' change of the best place's binding. So the other rows can be 0.1 eV off.", "columns": ["x from the core's middle (Å)", "y", "the clean site's volume (% over the crystal's)", "nearest atoms", "binding (eV)"], "rows": [[-2.9, -1.0, -2.5, "11 Rh at 2.50–2.70 Å", 0.41], [-0.7, -1.0, -1.9, "12 Rh at 2.50–3.05 Å", 0.35], [6.0, -0.9, -0.8, "11 Rh at 2.47–2.71 Å", 0.31], [-4.4, -3.1, -3.2, "12 Rh at 2.57–2.71 Å", 0.21], [3.1, -11.9, -0.2, "12 Rh at 2.63–2.67 Å", 0.03, "between the dislocations"], [-2.7, 1.3, 7.3, "12 Rh at 2.55–2.98 Å", -0.03]]}, "structures_in_PBEsol": {"about": "Of the main states. Atoms are given in Å from the guest, with z along the line, and at the core y normal to {111}. The crystal's nearest neighbours are 2.67 Å apart. A Löwdin charge depends on its basis, and suits only a comparison of the two places.", "clean_core": {"atoms_unlike_the_crystal's_by_common_neighbour_analysis_in_2.67_ang_of_line": {"hcp": 7, "other": 3}}, "at_the_core": {"ang_from_the_core's_middle": 3.0, "side": "the extra half-plane's (compressed)", "clean_site's_Voronoi_volume_percent_over_the_crystal's": -2.5, "nearest_atoms": "11 Rh at 2.50–2.70 Å", "ang_off_its_site": 0.04, "host_atoms_that_moved_over_0.3_bonds": 0, "Lowdin_charge_e": 0.41, "moment_added_to_the_cell_muB": 0.0, "atoms": ["Ni 0.00 0.00 0.00", "Rh 2.14 0.07 1.29", "Rh -2.14 0.09 -1.31", "Rh -2.14 0.09 1.33", "Rh 2.14 0.07 -1.34", "Rh 0.15 2.23 -1.22", "Rh 0.72 -2.15 1.23", "Rh -1.50 -2.13 -0.07", "Rh 0.19 2.25 1.41", "Rh -0.01 0.01 2.69", "Rh 0.72 -2.16 -1.43", "Rh 0.00 0.00 -2.70", "Rh -2.35 2.34 0.08", "Rh 2.69 2.29 0.11", "Rh 2.95 -2.14 -0.14", "Rh -1.51 -2.13 2.60", "Rh -1.51 -2.13 -2.74"]}, "in_the_perfect_crystal": {"nearest_atoms": "12 Rh at 2.65–2.66 Å", "ang_off_its_site": 0.0, "host_atoms_that_moved_over_0.3_bonds": 0, "Lowdin_charge_e": 0.41, "moment_added_to_the_cell_muB": 0.0, "atoms": ["Ni 0.00 0.00 0.00", "Rh -0.77 2.17 -1.33", "Rh 0.77 -2.17 -1.33", "Rh 2.30 0.00 -1.33", "Rh -0.77 2.17 1.33", "Rh 0.77 -2.17 1.33", "Rh -2.30 0.00 1.33", "Rh -2.30 0.00 -1.33", "Rh 2.30 0.00 1.33", "Rh 1.53 2.17 0.00", "Rh -1.54 -2.17 0.00", "Rh 0.00 0.00 -2.66", "Rh 0.00 0.00 2.66", "Rh 3.08 -2.18 0.00", "Rh -3.08 2.18 0.00", "Rh 1.54 2.18 -2.67", "Rh -1.54 -2.18 -2.67", "Rh -1.54 -2.18 2.67", "Rh 1.54 2.18 2.67"]}}, "notes_on_the_results": {"doubts": ["The defect's moment at the core is 1.5 μB in r²SCAN, but its structure was relaxed with 0.0.", "The defect's moment in the perfect crystal is 1.9 μB in r²SCAN, but its structure was relaxed with 0.0."]}, "run_times": ["PBEsol relaxation of the host alone in the dipole's cell, with a search for lower electronic states, in our DFT code (630 atoms): 153 s on one H200.", "a search of a defect's sites and shapes, with the learned potential PET-OMat, 2 runs (243 to 630 atoms): 53 to 64 s each on 16 vCPUs (Intel Xeon).", "PBEsol relaxation of the defect in the dipole's cell, with a search for lower electronic states, in our DFT code, 3 runs (630 atoms): 155 to 177 s each on one H100.", "PBEsol relaxation of the defect in the dipole's cell, with a search for lower electronic states, in our DFT code, 3 runs (630 atoms): 148 to 153 s each on one H200.", "PBEsol single point of the host alone in the dipole's cell, on a finer mesh, in our DFT code (630 atoms): 138 s on one H200.", "PBEsol single point of the defect in the dipole's cell, on a finer mesh, in our DFT code (630 atoms): 186 s on one H100.", "PBEsol single point of the defect in the dipole's cell, on a finer mesh, in our DFT code (630 atoms): 142 s on one H200.", "r²SCAN single point of the defect in the dipole's cell, with a search for lower electronic states, in our DFT code (630 atoms): 296 s on one H200.", "r²SCAN single point of the host alone in the dipole's cell, with a search for lower electronic states, in our DFT code (630 atoms): 235 s on one H200.", "RPBE single point of the defect in the dipole's cell, with a search for lower electronic states, in our DFT code (630 atoms): 164 s on one H200.", "RPBE single point of the host alone in the dipole's cell, with a search for lower electronic states, in our DFT code (630 atoms): 135 s on one H200.", "PBEsol relaxation of the host alone in the perfect supercell, with a search for lower electronic states, in our DFT code (243 atoms): 627 s on 16 vCPUs (AMD EPYC).", "PBEsol relaxation of the defect in the perfect supercell, with a search for lower electronic states, in our DFT code (243 atoms): 630 s on 16 vCPUs (AMD EPYC).", "PBEsol single point of the host alone in the perfect supercell, on a finer mesh, in our DFT code (243 atoms): 26 s on one H100.", "PBEsol single point of the defect in the perfect supercell, on a finer mesh, in our DFT code (243 atoms): 25 s on one H200.", "r²SCAN single point of the defect in the perfect supercell, with a search for lower electronic states, in our DFT code (243 atoms): 1,232 s on 16 vCPUs (AMD EPYC).", "r²SCAN single point of the host alone in the perfect supercell, with a search for lower electronic states, in our DFT code (243 atoms): 1,103 s on 16 vCPUs (AMD EPYC).", "RPBE single point of the defect in the perfect supercell, with a search for lower electronic states, in our DFT code (243 atoms): 897 s on 16 vCPUs (AMD EPYC).", "RPBE single point of the host alone in the perfect supercell, with a search for lower electronic states, in our DFT code (243 atoms): 514 s on 16 vCPUs (AMD EPYC)."]}